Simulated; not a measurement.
{"material": "Pnma MoO₃(100) on P-3m1 HfSe₂(0001)", "family": "junctions of semiconductors and insulators", "design": {"substrate": "HfSe2", "film": "MoO3", "fit": 1}, "method": "One abrupt interface between two stoichiometric slabs in vacuum, at 0 K, with the film strained to the substrate. Indices are on the axes of each space group's standard setting. Each crystal was relaxed beforehand in r²SCAN+rVV10 in VASP. The learned potential PET-MAD ranked its faces and endings, and with D3 chose the arrangement, and but for magnetic metals and some other magnets set the film's thinning and inner displacements and each slab's far face, which DFT holds as they are. r²SCAN+rVV10 in our DFT code (PAW, 480 eV, dipole correction) relaxed up to 6 Å on each side of the interface, and the same atoms of each slab alone, for up to three pairs of endings. The values are those of the pair with the highest work of separation less the cost of its two cuts, which is the potential's less what the bare slabs gain in DFT. Band edges are those of the unstrained bulk crystals in HSE06, plus any spin–orbit shift from r²SCAN in VASP, lined up by the atoms' potentials in each slab's middle, and followed to the interface along any field there.", "check_against_measurements": {"summary": "The valence offsets were compared with published measurements on 103 pairs, whatever face was measured, and the conduction offsets on 40, many of them derived from measured gaps. They were 0.91 and 0.93 eV off (root mean square). Half of the valence offsets were within 0.38 eV, but 19 missed by over 1 eV, and the worst by 3.9 eV. Sorted afterwards, those with a face that is said to be made neutral by a partly filled plane, or with a warning of a field, did no better than predicting no change, and those with a gap of over 6 eV were about 1.2 eV off. The work and the dipole are unchecked. About a fifth of the library was added after this comparison: most of its magnets, ordered alloys and semimetals, every crystal of over 24 atoms, and those with Pr, Nd or a noble gas.", "properties": {"valence offset": {"bar": "missed, with a mean error in a change of 0.92 eV, against a bar of 0.35 and 1.76 for predicting no change", "least_change_taken_as_resolved": "0.95 eV"}, "conduction offset": {"bar": "missed, with a mean error in a change of 0.70 eV, against a bar of 0.35 and 1.42 for predicting no change", "least_change_taken_as_resolved": "0.95 eV"}}}, "warnings": ["Nothing tests how far the two crystals would react in time, or whether this interface could be grown. Other faces, endings or oxygen contents can give very different values."], "caution": "Some of these results are doubtful; see the notes after them.", "substrate": {"formula": "HfSe2", "space_group": "P-3m1", "lattice_lengths_A": [3.755, 3.755, 6.19], "face": "(0001)", "cells_in_the_ending": 1, "outer_planes_before_relaxing": "Se, Hf at 1.6 Å", "on_the_relaxed_bare_face": "each element's outermost atom lies at a depth of 0.0 Å for Se and 1.6 Å for Hf", "hse06_gap_eV": 1.0, "r2scan_rvv10_gap_without_spin_orbit_coupling_eV": 0.78, "spin_orbit_coupling_included": true, "bare_ionisation_energy_eV": 5.87, "bare_electron_affinity_eV": 4.87}, "film": {"formula": "MoO3", "space_group": "Pnma", "lattice_lengths_A": [13.616, 3.687, 3.901], "face": "(100)", "cells_in_the_ending": 1, "outer_planes_before_relaxing": "O, MoO at 1.8 Å, O at 2.2 Å", "on_the_relaxed_bare_face": "each element's outermost atom lies at a depth of 0.0 Å for O and 1.7 Å for Mo", "note": "The lattice lengths are the unstrained crystal's, and the bare levels the strained film's.", "hse06_gap_eV": 3.2, "r2scan_rvv10_gap_without_spin_orbit_coupling_eV": 2.25, "spin_orbit_coupling_included": true, "bare_ionisation_energy_eV": 9.58, "bare_electron_affinity_eV": 6.37}, "fit": "5 cells of MoO₃(100) on 6 of HfSe₂(0001), with [010] along [11-20], in 73.3 Å² and 192 atoms; the film is strained by +1.8% and +0.0% in the plane and −1.2% along its normal", "values": {"valence_offset_eV": -2.94, "conduction_offset_eV": -0.73, "work_of_separation_J_per_m2": 0.18, "shortest_distance_across_A": 3.04, "interface_dipole_eV": 0.77, "alignment": "staggered (type II), with the lower conduction edge in MoO₃ and the higher valence edge in HfSe₂"}, "standard_errors": {"valence_offset_eV": 0.2, "conduction_offset_eV": 0.2, "interface_dipole_eV": 0.2}, "definitions": {"valence_offset_eV": "The film's valence edge less the substrate's.", "conduction_offset_eV": "The film's conduction edge less the substrate's.", "work_of_separation_J_per_m2": "The energy to part the interface into two relaxed slabs, with the film still strained.", "shortest_distance_across_A": "The shortest distance between an atom of the substrate and one of the film.", "interface_dipole_eV": "How far joining raises the film's levels against the substrate's, from where a common vacuum level puts them.", "standard_errors": "Rough allowances for tied endings, a field in a slab, charge in r²SCAN's bands or a semimetal's gap on the k-mesh. They aren't statistical, and leave out the method's own error."}, "search": ["the learned potential PET-MAD, with D3's dispersion, relaxed 32 placings, and has a work of separation of 0.23 J/m² for this one", "HfSe₂ ends, before relaxing and in one cell of its face, in Se, Hf at 1.6 Å", "MoO₃ ends, before relaxing and in one cell of its face, in O, MoO at 1.8 Å, O at 2.2 Å"], "other_endings": [], "bonding": "shortest distance across 3.04 Å (O–Se, the film's atom first); contacts within 1.17 times their covalent radii and 0.7 Å of both atoms' shortest: none", "structure": {"cell_A": [[3.755, 0.0, 0.0], [0.0, 19.51, 0.0], [0.0, 0.0, 57.6]], "symbols": "Se Hf Se Se Hf Se Se Hf Se Se Hf Se Se Hf Se Se Hf Se Se Hf Se Se Hf Se Se Hf Se Se Hf Se Se Hf Se Se Hf Se Se Hf Se Se Hf Se Se Hf Se Se Hf Se Se Hf Se Se Hf Se Se Hf Se Se Hf Se Se Hf Se Se Hf Se Se Hf Se Se Hf Se O Mo O O O O Mo O O Mo O O O O Mo O O Mo O O O O Mo O O Mo O O O O Mo O O Mo O O O O Mo O O Mo O O O O Mo O O Mo O O O O Mo O O Mo O O O O Mo O O Mo O O O O Mo O O Mo O O O O Mo O O Mo O O O O Mo O O Mo O O O O Mo O O Mo O O O O Mo O O Mo O O O O Mo O O Mo O O O O Mo O", "substrate_atoms": 72, "positions_from_the_learned_potential_A": [[1.87, 1.08, 6.7], [3.75, 19.5, 8.26], [3.75, 2.17, 9.81], [1.88, 1.08, 12.91], [0.0, 0.0, 14.47], [3.75, 2.17, 16.02], [1.88, 1.08, 19.1], [0.0, 0.0, 20.66], [3.75, 2.17, 22.21], [1.91, 1.07, 25.42], [0.03, 19.5, 27.0], [0.04, 2.18, 28.52], [3.75, 4.33, 6.7], [1.87, 3.25, 8.26], [1.88, 5.42, 9.81], [-0.0, 4.34, 12.91], [1.88, 3.25, 14.47], [1.88, 5.42, 16.02], [-0.0, 4.34, 19.1], [1.88, 3.25, 20.66], [1.88, 5.42, 22.21], [0.03, 4.29, 25.37], [1.91, 3.24, 26.98], [1.91, 5.46, 28.46], [1.87, 7.59, 6.7], [3.75, 6.5, 8.26], [3.75, 8.67, 9.81], [1.88, 7.59, 12.91], [-0.0, 6.5, 14.47], [3.75, 8.67, 16.02], [1.88, 7.59, 19.1], [-0.0, 6.5, 20.66], [3.75, 8.67, 22.21], [1.91, 7.54, 25.28], [0.03, 6.49, 26.88], [0.03, 8.7, 28.33], [3.75, 10.84, 6.7], [1.87, 9.75, 8.26], [1.88, 11.93, 9.81], [3.75, 10.84, 12.91], [1.88, 9.76, 14.47], [1.88, 11.92, 16.02], [3.75, 10.84, 19.1], [1.88, 9.76, 20.66], [1.88, 11.92, 22.21], [0.03, 10.84, 25.23], [1.9, 9.74, 26.79], [1.91, 11.9, 28.35], [1.87, 14.09, 6.7], [3.75, 13.0, 8.26], [3.75, 15.18, 9.81], [1.88, 14.09, 12.91], [-0.0, 13.01, 14.47], [-0.0, 15.17, 16.02], [1.88, 14.09, 19.1], [-0.0, 13.01, 20.66], [-0.0, 15.17, 22.21], [1.91, 14.11, 25.28], [0.03, 12.99, 26.82], [0.03, 15.12, 28.4], [3.75, 17.34, 6.7], [1.87, 16.25, 8.26], [1.88, 18.43, 9.81], [3.75, 17.34, 12.91], [1.88, 16.26, 14.47], [1.88, 18.43, 16.02], [3.75, 17.34, 19.1], [1.88, 16.26, 20.66], [1.88, 18.43, 22.21], [0.03, 17.37, 25.36], [1.91, 16.25, 26.9], [1.91, 18.38, 28.51], [2.04, 12.31, 50.9], [2.04, 12.48, 49.24], [2.04, 14.22, 49.03], [0.16, 12.21, 48.73], [2.04, 16.09, 46.9], [0.16, 14.09, 46.62], [0.17, 15.82, 46.4], [0.17, 15.98, 44.74], [2.05, 14.03, 44.16], [2.05, 13.86, 42.49], [2.05, 16.04, 42.27], [0.17, 14.15, 42.0], [2.06, 14.16, 40.17], [0.18, 12.26, 39.9], [0.18, 14.44, 39.67], [0.18, 14.28, 38.01], [2.05, 12.33, 37.44], [2.05, 12.49, 35.78], [2.05, 14.22, 35.55], [0.17, 12.21, 35.26], [2.05, 16.08, 33.44], [0.17, 14.08, 33.12], [0.17, 15.82, 32.96], [0.18, 16.06, 31.3], [2.04, 16.21, 50.9], [2.04, 16.38, 49.24], [2.04, 18.12, 49.03], [0.16, 16.11, 48.73], [2.04, 0.49, 46.9], [0.16, 17.99, 46.62], [0.17, 0.21, 46.4], [0.17, 0.37, 44.74], [2.05, 17.93, 44.16], [2.05, 17.77, 42.49], [2.05, 0.43, 42.27], [0.17, 18.05, 42.0], [2.06, 18.06, 40.17], [0.18, 16.16, 39.9], [0.18, 18.34, 39.67], [0.18, 18.18, 38.01], [2.05, 16.23, 37.44], [2.05, 16.38, 35.78], [2.05, 18.11, 35.53], [0.17, 16.11, 35.26], [2.05, 0.48, 33.31], [0.17, 17.99, 33.16], [0.16, 0.19, 32.83], [0.16, 0.26, 31.16], [2.04, 0.6, 50.9], [2.04, 0.78, 49.24], [2.04, 2.51, 49.03], [0.16, 0.5, 48.73], [2.04, 4.39, 46.9], [0.16, 2.38, 46.62], [0.17, 4.11, 46.4], [0.17, 4.27, 44.74], [2.05, 2.32, 44.16], [2.05, 2.16, 42.49], [2.05, 4.33, 42.27], [0.17, 2.44, 42.0], [2.06, 2.45, 40.17], [0.18, 0.55, 39.9], [0.18, 2.73, 39.67], [0.18, 2.57, 38.01], [2.05, 0.63, 37.44], [2.05, 0.77, 35.78], [2.05, 2.5, 35.53], [0.17, 0.51, 35.26], [2.04, 4.37, 33.31], [0.17, 2.37, 32.98], [0.15, 4.12, 32.82], [0.15, 4.34, 31.16], [2.04, 4.5, 50.9], [2.04, 4.68, 49.24], [2.04, 6.41, 49.03], [0.16, 4.4, 48.73], [2.04, 8.29, 46.9], [0.16, 6.28, 46.62], [0.17, 8.01, 46.4], [0.17, 8.17, 44.74], [2.05, 6.22, 44.16], [2.05, 6.06, 42.49], [2.05, 8.24, 42.27], [0.17, 6.34, 42.0], [2.06, 6.35, 40.17], [0.18, 4.46, 39.9], [0.18, 6.63, 39.67], [0.18, 6.48, 38.01], [2.05, 4.53, 37.44], [2.05, 4.67, 35.78], [2.05, 6.4, 35.54], [0.17, 4.39, 35.25], [2.05, 8.28, 33.45], [0.17, 6.27, 33.13], [0.18, 8.01, 32.96], [0.19, 8.21, 31.3], [2.04, 8.4, 50.9], [2.04, 8.58, 49.24], [2.04, 10.32, 49.03], [0.16, 8.31, 48.73], [2.04, 12.19, 46.9], [0.16, 10.19, 46.62], [0.17, 11.92, 46.4], [0.17, 12.08, 44.74], [2.05, 10.12, 44.16], [2.05, 9.96, 42.49], [2.05, 12.14, 42.27], [0.17, 10.25, 42.0], [2.06, 10.25, 40.17], [0.18, 8.36, 39.9], [0.18, 10.54, 39.67], [0.18, 10.38, 38.01], [2.05, 8.43, 37.44], [2.05, 8.58, 35.78], [2.05, 10.31, 35.55], [0.17, 8.31, 35.26], [2.05, 12.19, 33.43], [0.17, 10.18, 33.16], [0.16, 11.91, 32.94], [0.16, 12.08, 31.27]], "relaxed_positions_A": [[1.87, 1.08, 6.7], [3.75, 19.5, 8.26], [3.75, 2.17, 9.81], [1.88, 1.08, 12.91], [0.0, 0.0, 14.47], [3.75, 2.17, 16.02], [1.88, 1.08, 19.1], [0.0, 0.0, 20.66], [3.75, 2.17, 22.21], [1.9, 1.07, 25.4], [0.02, 19.5, 26.97], [0.02, 2.18, 28.51], [3.75, 4.33, 6.7], [1.87, 3.25, 8.26], [1.88, 5.42, 9.81], [0.0, 4.34, 12.91], [1.88, 3.25, 14.47], [1.88, 5.42, 16.02], [0.0, 4.34, 19.1], [1.88, 3.25, 20.66], [1.88, 5.42, 22.21], [0.02, 4.29, 25.35], [1.9, 3.25, 26.95], [1.9, 5.46, 28.44], [1.87, 7.59, 6.7], [3.75, 6.5, 8.26], [3.75, 8.67, 9.81], [1.88, 7.59, 12.91], [0.0, 6.5, 14.47], [3.75, 8.67, 16.02], [1.88, 7.59, 19.1], [0.0, 6.5, 20.66], [3.75, 8.67, 22.21], [1.9, 7.54, 25.26], [0.02, 6.5, 26.85], [0.02, 8.71, 28.31], [3.75, 10.84, 6.7], [1.87, 9.75, 8.26], [1.88, 11.93, 9.81], [3.75, 10.84, 12.91], [1.88, 9.76, 14.47], [1.88, 11.92, 16.02], [3.75, 10.84, 19.1], [1.88, 9.76, 20.66], [1.88, 11.92, 22.21], [0.02, 10.84, 25.19], [1.89, 9.75, 26.75], [1.9, 11.9, 28.33], [1.87, 14.09, 6.7], [3.75, 13.0, 8.26], [3.75, 15.18, 9.81], [1.88, 14.09, 12.91], [0.0, 13.01, 14.47], [0.0, 15.17, 16.02], [1.88, 14.09, 19.1], [0.0, 13.01, 20.66], [0.0, 15.17, 22.21], [1.9, 14.12, 25.25], [0.02, 12.99, 26.78], [0.02, 15.11, 28.38], [3.75, 17.34, 6.7], [1.87, 16.25, 8.26], [1.88, 18.43, 9.81], [3.75, 17.34, 12.91], [1.88, 16.26, 14.47], [1.88, 18.43, 16.02], [3.75, 17.34, 19.1], [1.88, 16.26, 20.66], [1.88, 18.43, 22.21], [0.02, 17.37, 25.35], [1.9, 16.25, 26.88], [1.9, 18.38, 28.5], [2.04, 12.3, 50.87], [2.04, 12.47, 49.22], [2.04, 14.21, 49.0], [0.16, 12.2, 48.71], [2.04, 16.08, 46.87], [0.16, 14.08, 46.6], [0.17, 15.81, 46.38], [0.17, 15.97, 44.71], [2.05, 14.02, 44.14], [2.05, 13.85, 42.47], [2.05, 16.03, 42.25], [0.17, 14.14, 41.97], [2.05, 14.15, 40.15], [0.17, 12.25, 39.87], [0.17, 14.43, 39.65], [0.17, 14.27, 37.98], [2.05, 12.32, 37.41], [2.05, 12.49, 35.75], [2.05, 14.22, 35.53], [0.17, 12.22, 35.24], [2.05, 16.08, 33.44], [0.17, 14.08, 33.09], [0.17, 15.82, 32.95], [0.18, 16.08, 31.3], [2.04, 16.2, 50.87], [2.04, 16.37, 49.22], [2.04, 18.11, 49.0], [0.16, 16.1, 48.71], [2.04, 0.48, 46.87], [0.16, 17.98, 46.6], [0.17, 0.2, 46.38], [0.17, 0.36, 44.71], [2.05, 17.92, 44.14], [2.05, 17.76, 42.47], [2.05, 0.42, 42.25], [0.17, 18.04, 41.97], [2.05, 18.05, 40.15], [0.17, 16.15, 39.87], [0.17, 18.33, 39.65], [0.17, 18.17, 37.98], [2.05, 16.22, 37.41], [2.05, 16.39, 35.75], [2.05, 18.12, 35.53], [0.17, 16.11, 35.25], [2.05, 0.48, 33.42], [0.17, 17.98, 33.2], [0.17, 0.2, 32.93], [0.17, 0.31, 31.26], [2.04, 0.59, 50.87], [2.04, 0.77, 49.22], [2.04, 2.5, 49.0], [0.16, 0.49, 48.71], [2.04, 4.38, 46.87], [0.16, 2.37, 46.6], [0.17, 4.1, 46.38], [0.17, 4.26, 44.71], [2.05, 2.31, 44.14], [2.05, 2.15, 42.47], [2.05, 4.32, 42.25], [0.17, 2.43, 41.97], [2.05, 2.44, 40.15], [0.17, 0.54, 39.87], [0.17, 2.72, 39.65], [0.17, 2.56, 37.98], [2.05, 0.62, 37.41], [2.05, 0.79, 35.75], [2.05, 2.52, 35.53], [0.17, 0.52, 35.26], [2.05, 4.37, 33.42], [0.17, 2.36, 33.1], [0.17, 4.1, 32.92], [0.16, 4.31, 31.26], [2.04, 4.49, 50.87], [2.04, 4.67, 49.22], [2.04, 6.4, 49.0], [0.16, 4.39, 48.71], [2.04, 8.28, 46.87], [0.16, 6.27, 46.6], [0.17, 8.0, 46.38], [0.17, 8.16, 44.71], [2.05, 6.21, 44.14], [2.05, 6.05, 42.47], [2.05, 8.23, 42.25], [0.17, 6.33, 41.97], [2.05, 6.34, 40.15], [0.17, 4.45, 39.87], [0.17, 6.62, 39.65], [0.17, 6.47, 37.98], [2.05, 4.52, 37.41], [2.05, 4.68, 35.75], [2.05, 6.42, 35.53], [0.17, 4.41, 35.25], [2.05, 8.27, 33.44], [0.17, 6.26, 33.17], [0.18, 7.99, 32.95], [0.19, 8.14, 31.29], [2.04, 8.39, 50.87], [2.04, 8.57, 49.22], [2.04, 10.31, 49.0], [0.16, 8.3, 48.71], [2.04, 12.18, 46.87], [0.16, 10.18, 46.6], [0.17, 11.91, 46.38], [0.17, 12.07, 44.71], [2.05, 10.11, 44.14], [2.05, 9.95, 42.47], [2.05, 12.13, 42.25], [0.17, 10.24, 41.97], [2.05, 10.24, 40.15], [0.17, 8.35, 39.87], [0.17, 10.52, 39.65], [0.17, 10.37, 37.98], [2.05, 8.42, 37.41], [2.05, 8.59, 35.75], [2.05, 10.32, 35.53], [0.17, 8.32, 35.26], [2.04, 12.18, 33.41], [0.17, 10.17, 33.13], [0.16, 11.9, 32.91], [0.16, 12.06, 31.25]], "largest_force_eV_per_A": 0.049}, "notes_on_the_results": {"warnings": ["In r²SCAN's narrower gaps the two crystals' bands overlap, so charge that passes between them may make the offsets too small."]}, "run_times": ["structure search with the learned potential PET-MAD and D3 (192 atoms): 457 s on 16 vCPUs (AMD EPYC).", "r²SCAN+rVV10 potentials and edges of a bulk crystal in our DFT code, 2 runs (3 to 16 atoms): 3 to 6 s each on 16 vCPUs (AMD EPYC).", "HSE06 band edges of a bulk crystal in our DFT code, 2 runs (3 to 16 atoms): 6 to 13 s each on 16 vCPUs (AMD EPYC, Intel Xeon).", "r²SCAN+rVV10 relaxation of a slab in our DFT code, 3 runs (72 to 192 atoms): 74 to 1,099 s each on 16 vCPUs (AMD EPYC, Intel Xeon).", "r²SCAN+rVV10 single point of a slab in our DFT code, 3 runs (72 to 192 atoms): 147 to 1,005 s each on 16 vCPUs (Intel Xeon)."]}